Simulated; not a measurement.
{"series": "Selective deposition: MoO₂Cl₂ [dichlorodioxomolybdenum] on a layer of SiMe₃(NHSiMe₃) [hexamethyldisilazane] on each surface", "what_changes": "the surface", "about": "These values are gathered from the members' own records, and the series may have further members that aren't given here. A pair of members is compared in the methods that have both. The methods disagree on it if two put it in opposite orders, each by more than any stated margin, and it's otherwise too close to tell if one is within that margin. Signs are counted likewise. A percentage is null where the mean size is within the margin. Agreement between methods doesn't show that they're right.", "quantities": [{"quantity": "the whole precursor's adsorption energy on the full layer, in eV", "methods_and_checks": ["Plane-wave PAW DFT on slabs in the DFT code. Learned potentials proposed the structures, r²SCAN+rVV10 converged them, and any other method is a single point on those. Energies have no zero-point terms. Each member has the fastest of its searched reactions, by transition-state theory at 250 °C and 10 Pa, so the sort can change along the series. A product can fall back until its by-product leaves, or until a further step uses it up, which is assumed to take a second. An H atom that splits off an arriving molecule on a metal is assumed not to return. The layer is one packing in a small periodic cell, on an ideal slab, and a missing molecule repeats in every cell. A real layer has a range of gaps, and boundaries and dirt, and can spread aside to make room. A co-reactant can also change it, as by hydrolysing a silane's remaining ligands. So these numbers don't say whether a real film grows. No barrier in a layer has been checked against a measurement. Forty cases on layers were searched again, from another seed and with twice the effort. In r²SCAN+rVV10, 76 bound states moved by 0.06 eV on average (5% of the binding), and three were lower by 0.2 to 0.9 eV. 126 reactions' tops moved by 0.15 eV (13% of their mean distance from the gas's level): 12 were lower by 0.2 to 1.3 eV, and 14 higher by 0.2 to 1.0. So the fastest rate at 250 °C moved over a hundredfold on 17 of 75 faces. Both searches share their potentials and their rules for sites, and can miss the same path. These are calculated steps on ideal slabs, and no forecast of whether or where a film grows, even where the methods agree. A rule that we built on such steps called 22 of 50 published cases of selective deposition rightly (44%), where always saying “no selectivity” gets 25."], "members": [{"member": "amorphous Al₂O₃ with 7.2 OH per nm²", "r²SCAN+rVV10": -0.61, "rev-vdW-DF2": -0.38, "optB88-vdW": -0.64, "HSE06-D3(BJ)": -0.69, "ωB97M-V": -0.62}, {"member": "amorphous SiO₂ with 4.1 OH per nm²", "r²SCAN+rVV10": -0.42, "rev-vdW-DF2": -0.33, "optB88-vdW": -0.54, "HSE06-D3(BJ)": -0.55, "ωB97M-V": -0.47}, {"member": "bare Mo(110)", "note": "It's held by a transfer of charge, with no bond, and so this depends on its coverage.", "r²SCAN+rVV10": -0.61, "rev-vdW-DF2": -0.52, "optB88-vdW": -0.67}, {"member": "bare TiN(100)", "r²SCAN+rVV10": -3.69, "rev-vdW-DF2": -3.02, "optB88-vdW": -3.29}], "agreement": {"margin": 0.1, "all methods": {"on_each_member's_sign": {"agree": 4, "disagree": 0}, "on_each_pair's_order": {"agree": 4, "disagree": 0, "too_close_to_tell": 2}}, "rev-vdW-DF2 against r²SCAN+rVV10": {"on_each_member's_sign": {"agree": 4, "disagree": 0}, "on_each_pair's_order": {"agree": 4, "disagree": 0, "too_close_to_tell": 2}, "mean_difference": 0.27, "mean_absolute_difference_as_percent_of_the_mean_size": 20.3, "mean_absolute_difference_in_changes_between_members_as_percent_of_their_mean_size": 19.2}, "optB88-vdW against r²SCAN+rVV10": {"on_each_member's_sign": {"agree": 4, "disagree": 0}, "on_each_pair's_order": {"agree": 4, "disagree": 0, "too_close_to_tell": 2}, "mean_difference": 0.0475, "mean_absolute_difference_as_percent_of_the_mean_size": 11.4, "mean_absolute_difference_in_changes_between_members_as_percent_of_their_mean_size": 16.2}, "HSE06-D3(BJ) against r²SCAN+rVV10": {"on_each_member's_sign": {"agree": 2, "disagree": 0}, "on_each_pair's_order": {"agree": 1, "disagree": 0}, "mean_difference": -0.105, "mean_absolute_difference_as_percent_of_the_mean_size": 20.4, "mean_absolute_difference_in_changes_between_members_as_percent_of_their_mean_size": 26.3}, "ωB97M-V against r²SCAN+rVV10": {"on_each_member's_sign": {"agree": 2, "disagree": 0}, "on_each_pair's_order": {"agree": 1, "disagree": 0}, "mean_difference": -0.03, "mean_absolute_difference_as_percent_of_the_mean_size": 5.8, "mean_absolute_difference_in_changes_between_members_as_percent_of_their_mean_size": 21.1}}}, {"quantity": "the energy of the fastest reaction's top on the full layer, from the reactants, in eV"}, {"quantity": "the whole precursor's adsorption energy on the layer with one molecule missing, in eV", "methods_and_checks": ["Plane-wave PAW DFT on slabs in the DFT code. Learned potentials proposed the structures, r²SCAN+rVV10 converged them, and any other method is a single point on those. Energies have no zero-point terms. Each member has the fastest of its searched reactions, by transition-state theory at 250 °C and 10 Pa, so the sort can change along the series. A product can fall back until its by-product leaves, or until a further step uses it up, which is assumed to take a second. An H atom that splits off an arriving molecule on a metal is assumed not to return. The layer is one packing in a small periodic cell, on an ideal slab, and a missing molecule repeats in every cell. A real layer has a range of gaps, and boundaries and dirt, and can spread aside to make room. A co-reactant can also change it, as by hydrolysing a silane's remaining ligands. So these numbers don't say whether a real film grows. No barrier in a layer has been checked against a measurement. Forty cases on layers were searched again, from another seed and with twice the effort. In r²SCAN+rVV10, 76 bound states moved by 0.06 eV on average (5% of the binding), and three were lower by 0.2 to 0.9 eV. 126 reactions' tops moved by 0.15 eV (13% of their mean distance from the gas's level): 12 were lower by 0.2 to 1.3 eV, and 14 higher by 0.2 to 1.0. So the fastest rate at 250 °C moved over a hundredfold on 17 of 75 faces. Both searches share their potentials and their rules for sites, and can miss the same path. These are calculated steps on ideal slabs, and no forecast of whether or where a film grows, even where the methods agree. A rule that we built on such steps called 22 of 50 published cases of selective deposition rightly (44%), where always saying “no selectivity” gets 25."], "members": [{"member": "amorphous Al₂O₃ with 7.2 OH per nm²", "r²SCAN+rVV10": -1.25, "rev-vdW-DF2": -0.96, "optB88-vdW": -1.2, "HSE06-D3(BJ)": -1.26, "ωB97M-V": -1.26}, {"member": "amorphous SiO₂ with 4.1 OH per nm²", "r²SCAN+rVV10": -0.52, "rev-vdW-DF2": -0.45, "optB88-vdW": -0.67, "HSE06-D3(BJ)": -0.67, "ωB97M-V": -0.55}, {"member": "bare Mo(110)", "note": "No sound bound state of the whole precursor was found, but a pose reacted as DFT relaxed it."}, {"member": "bare TiN(100)", "r²SCAN+rVV10": -5.02, "rev-vdW-DF2": -4.32, "optB88-vdW": -4.58}], "agreement": {"margin": 0.1, "all methods": {"on_each_member's_sign": {"agree": 3, "disagree": 0}, "on_each_pair's_order": {"agree": 3, "disagree": 0}}, "rev-vdW-DF2 against r²SCAN+rVV10": {"on_each_member's_sign": {"agree": 3, "disagree": 0}, "on_each_pair's_order": {"agree": 3, "disagree": 0}, "mean_difference": 0.353, "mean_absolute_difference_as_percent_of_the_mean_size": 15.6, "mean_absolute_difference_in_changes_between_members_as_percent_of_their_mean_size": 14.0}, "optB88-vdW against r²SCAN+rVV10": {"on_each_member's_sign": {"agree": 3, "disagree": 0}, "on_each_pair's_order": {"agree": 3, "disagree": 0}, "mean_difference": 0.113, "mean_absolute_difference_as_percent_of_the_mean_size": 9.4, "mean_absolute_difference_in_changes_between_members_as_percent_of_their_mean_size": 13.1}, "HSE06-D3(BJ) against r²SCAN+rVV10": {"on_each_member's_sign": {"agree": 2, "disagree": 0}, "on_each_pair's_order": {"agree": 1, "disagree": 0}, "mean_difference": -0.08, "mean_absolute_difference_as_percent_of_the_mean_size": 9.0, "mean_absolute_difference_in_changes_between_members_as_percent_of_their_mean_size": 19.2}, "ωB97M-V against r²SCAN+rVV10": {"on_each_member's_sign": {"agree": 2, "disagree": 0}, "on_each_pair's_order": {"agree": 1, "disagree": 0}, "mean_difference": -0.02, "mean_absolute_difference_as_percent_of_the_mean_size": 2.3, "mean_absolute_difference_in_changes_between_members_as_percent_of_their_mean_size": 2.7}}}, {"quantity": "the energy of the fastest reaction's top on the layer with one molecule missing, from the reactants, in eV"}]}